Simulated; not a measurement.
{"formula": "Y4TiO4Se4", "space_group": "C2/m", "property": "effective masses", "method": {"name": "r²SCAN without spin–orbit coupling or phonons, as the bare bands' conductivity masses, averaged over each edge's carriers at 300 K", "program": "The DFT code and BoltzTraP2 26.3.1"}, "notes": ["A carrier's mass is the harmonic mean over directions.", "The distance to the next band is the least at one k-point, among the states within 0.1 eV of the edge.", "Coordinates of k are in the reciprocal axes of the conventional cell."], "caution": "Some of these results are doubtful; see the notes after them.", "structure": {"cell": {"a": 15.686, "b": 3.719, "c": 9.623, "beta": 117.78}, "sites": [["Y", "4i", 0.2227, 0, 0.3284], ["Y", "4i", 0.4745, 0, 0.6688], ["Ti", "2a", 0, 0, 0], ["O", "4i", 0.0519, 0, 0.2223], ["O", "4i", 0.3173, 0, 0.59], ["Se", "4i", 0.1162, 0, 0.6332], ["Se", "4i", 0.3774, 0, 0.9837]], "relaxed_in": "r²SCAN", "starting_structure": "a guess, made by putting other elements into another crystal's structure, and relaxing or resizing it with learned potentials"}, "values": {"electron_mass_mₑ": 0.59, "electron_masses_by_direction_mₑ": {"along b": 0.22, "at 10° from the normal to the bc plane": 2.2, "at 10° from c": 18}, "electron_density_of_states_mass_mₑ": 1.4, "effective_density_of_conduction_states_at_300_K_per_cm3": 4.2e+19, "conduction_bottom_at": "Γ", "distance_to_the_next_conduction_band_eV": 1.17, "hole_mass_mₑ": 0.7, "hole_masses_by_direction_mₑ": {"along b": 0.29, "at 7° from a": 1.4, "at 7° from the normal to the ab plane": 6.5}, "hole_density_of_states_mass_mₑ": 1.8, "effective_density_of_valence_states_at_300_K_per_cm3": 5.9e+19, "valence_top_at": "zone-boundary point k = (1, 0, −0.5)", "distance_to_the_next_valence_band_eV": 0.07}, "ground_state": {"method": "r²SCAN", "program": "dft", "energy_above_hull_meV_per_atom": 0, "magnetic_order": "none"}, "notes_on_the_results": {"notes": ["The gap of these bands, 0.64 eV, is well under HSE06's with spin–orbit coupling, 1.18, so a light band's mass is probably too light.", "The remaining notes are on the crystal's structure and ground state.", "At its size, the gap in r²SCAN is typically 20 to 40% too narrow, by our tests, and can be under half the real one."], "on_the_method": {"known_error": "These bands' gap is far from HSE06's, which our tests don't cover, and a light band's mass can then be off by a factor of two or more."}}, "run_times": {"this_property": ["r²SCAN single point with band energies, 6 runs (13 atoms, 108 k-points): from 8 s (bands at 42 k-points) to 22 s (bands at 320 k-points) on 16 vCPUs (AMD EPYC), summing to 86 s.", "BoltzTraP2, band interpolation and Boltzmann transport (13 atoms, 5 bands, 611 irreducible k-points): 27 s on 4 vCPUs (Intel Xeon).", "Together these used 25 vCPU-minutes."]}}